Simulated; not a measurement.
{"material": "Pa-3 PtP₂(100) on P6₃/mmc CuAlO₂(10-10)", "family": "junctions of semiconductors and insulators", "design": {"substrate": "CuAlO2 P6_3/mmc", "film": "PtP2", "fit": 1}, "method": "One abrupt interface between two stoichiometric slabs in vacuum, at 0 K, with the film strained to the substrate. Indices are on the axes of each space group's standard setting. Each crystal was relaxed beforehand in r²SCAN+rVV10 in VASP. The learned potential PET-MAD ranked its faces and endings, and with D3 chose the arrangement, and but for magnetic metals and some other magnets set the film's thinning and inner displacements and each slab's far face, which DFT holds as they are. r²SCAN+rVV10 in our DFT code (PAW, 480 eV, dipole correction) relaxed up to 6 Å on each side of the interface, and the same atoms of each slab alone, for up to three pairs of endings. The values are those of the pair with the highest work of separation less the cost of its two cuts, which is the potential's less what the bare slabs gain in DFT. Band edges are those of the unstrained bulk crystals in HSE06, plus any spin–orbit shift from r²SCAN in VASP, lined up by the atoms' potentials in each slab's middle, and followed to the interface along any field there.", "check_against_measurements": {"summary": "The valence offsets were compared with published measurements on 103 pairs, whatever face was measured, and the conduction offsets on 40, many of them derived from measured gaps. They were 0.91 and 0.93 eV off (root mean square). Half of the valence offsets were within 0.38 eV, but 19 missed by over 1 eV, and the worst by 3.9 eV. Sorted afterwards, those with a face that is said to be made neutral by a partly filled plane, or with a warning of a field, did no better than predicting no change, and those with a gap of over 6 eV were about 1.2 eV off. The work and the dipole are unchecked. About a fifth of the library was added after this comparison: most of its magnets, ordered alloys and semimetals, every crystal of over 24 atoms, and those with Pr, Nd or a noble gas.", "properties": {"valence offset": {"bar": "missed, with a mean error in a change of 0.92 eV, against a bar of 0.35 and 1.76 for predicting no change", "least_change_taken_as_resolved": "0.95 eV"}, "conduction offset": {"bar": "missed, with a mean error in a change of 0.70 eV, against a bar of 0.35 and 1.42 for predicting no change", "least_change_taken_as_resolved": "0.95 eV"}}}, "warnings": ["Nothing tests how far the two crystals would react in time, or whether this interface could be grown. Other faces, endings or oxygen contents can give very different values."], "caution": "Some of these results are doubtful; see the notes after them.", "substrate": {"formula": "CuAlO2", "space_group": "P6_3/mmc", "lattice_lengths_A": [2.834, 2.834, 11.297], "face": "(10-10)", "cells_in_the_ending": 1, "outer_planes_before_relaxing": "CuO₂, Al₂ at 0.8 Å, CuO₂ at 1.6 Å, CuO₂ at 2.5 Å", "on_the_relaxed_bare_face": "each element's outermost atom lies at a depth of 0.0 Å for Cu, 0.0 Å for O and 0.8 Å for Al", "hse06_gap_eV": 3.5, "r2scan_rvv10_gap_without_spin_orbit_coupling_eV": 2.26, "spin_orbit_coupling_included": true, "bare_ionisation_energy_eV": 6.17, "bare_electron_affinity_eV": 2.67}, "film": {"formula": "PtP2", "space_group": "Pa-3", "lattice_lengths_A": [5.713, 5.713, 5.713], "face": "(100)", "cells_in_the_ending": 1, "outer_planes_before_relaxing": "P₂, Pt₂ at 0.6 Å, P₂ at 1.3 Å, P₂ at 2.9 Å", "on_the_relaxed_bare_face": "each element's outermost atom lies at a depth of 0.0 Å for P and 0.8 Å for Pt", "note": "The lattice lengths are the unstrained crystal's, and the bare levels the strained film's.", "hse06_gap_eV": 1.76, "r2scan_rvv10_gap_without_spin_orbit_coupling_eV": 1.41, "spin_orbit_coupling_included": true, "bare_ionisation_energy_eV": 6.16, "bare_electron_affinity_eV": 4.41}, "fit": "2 cells of PtP₂(100) on 2 of CuAlO₂(10-10), with [010] along [1-210], in 64.0 Å² and 224 atoms; the film is strained by −0.8% and −1.1% in the plane and +0.5% along its normal", "values": {"valence_offset_eV": 1.62, "conduction_offset_eV": -0.12, "work_of_separation_J_per_m2": 0.87, "shortest_distance_across_A": 1.65, "interface_dipole_eV": 1.61, "alignment": "between types I and II, as the two conduction edges are nearly level"}, "standard_errors": {}, "definitions": {"valence_offset_eV": "The film's valence edge less the substrate's.", "conduction_offset_eV": "The film's conduction edge less the substrate's.", "work_of_separation_J_per_m2": "The energy to part the interface into two relaxed slabs, with the film still strained.", "shortest_distance_across_A": "The shortest distance between an atom of the substrate and one of the film.", "interface_dipole_eV": "How far joining raises the film's levels against the substrate's, from where a common vacuum level puts them."}, "search": ["the learned potential PET-MAD, with D3's dispersion, relaxed 32 placings, and has a work of separation of 0.99 J/m² for this one", "CuAlO₂ ends, before relaxing and in one cell of its face, in CuO₂, Al₂ at 0.8 Å, CuO₂ at 1.6 Å, CuO₂ at 2.5 Å", "PtP₂ ends, before relaxing and in one cell of its face, in P₂, Pt₂ at 0.6 Å, P₂ at 1.3 Å, P₂ at 2.9 Å"], "other_endings": [], "bonding": "shortest distance across 1.65 Å (P–O, the film's atom first); contacts within 1.17 times their covalent radii and 0.7 Å of both atoms' shortest: P–O 3.1 per nm² at 1.65–1.69 Å, Pt–O 1.6 per nm² at 2.21 Å, P–Cu 3.1 per nm² at 2.29–2.32 Å, Pt–Cu 3.1 per nm² at 2.57–2.76 Å", "structure": {"cell_A": [[5.667, 0.0, 0.0], [0.0, 11.297, 0.0], [0.0, 0.0, 56.0]], "symbols": "Cu O O Al Al Cu O O Cu O O Al Al Cu O O Cu O O Al Al Cu O O Cu O O Al Al Cu O O Cu O O Al Al Cu O O Cu O O Al Al Cu O O Cu O O Al Al Cu O O Cu O O Al Al Cu O O Cu O O Al Al Cu O O Cu O O Al Al Cu O O Cu O O Al Al Cu O O Cu O O Al Al Cu O O Cu O O Al Al Cu O O Cu O O Al Al Cu O O Cu O O Al Al Cu O O Cu O O Al Al Cu O O P P Pt Pt P P P P Pt Pt P P P P Pt Pt P P P P Pt Pt P P P P Pt Pt P P P P Pt Pt P P P P Pt Pt P P P P Pt Pt P P P P Pt Pt P P P P Pt Pt P P P P Pt Pt P P P P Pt Pt P P P P Pt Pt P P P P Pt Pt P P P P Pt Pt P P P P Pt Pt P P", "substrate_atoms": 128, "positions_from_the_learned_potential_A": [[0.0, 2.82, 7.06], [5.67, 0.96, 7.09], [5.66, 4.68, 7.1], [1.42, 0.2, 7.91], [1.42, 5.44, 7.91], [2.83, 8.47, 8.72], [2.83, 10.34, 8.62], [2.83, 6.6, 8.62], [1.42, 2.82, 9.6], [1.42, 0.97, 9.6], [1.42, 4.68, 9.6], [5.67, 11.27, 10.36], [5.67, 5.67, 10.36], [1.42, 8.47, 11.16], [1.42, 10.32, 11.17], [1.42, 6.62, 11.17], [0.0, 2.82, 12.0], [0.0, 0.96, 12.0], [5.67, 4.69, 12.0], [1.42, 0.0, 12.82], [1.42, 5.65, 12.82], [2.83, 8.47, 13.64], [2.83, 10.33, 13.64], [2.83, 6.61, 13.64], [1.42, 2.82, 14.46], [1.42, 0.96, 14.46], [1.42, 4.69, 14.46], [0.0, 0.0, 15.27], [0.0, 5.65, 15.27], [1.42, 8.47, 16.09], [1.42, 10.33, 16.09], [1.42, 6.61, 16.09], [0.0, 2.82, 16.91], [0.0, 0.96, 16.91], [0.0, 4.69, 16.91], [1.42, 0.0, 17.73], [1.42, 5.65, 17.73], [2.83, 8.47, 18.55], [2.83, 10.33, 18.55], [2.83, 6.61, 18.55], [1.42, 2.82, 19.36], [1.42, 0.96, 19.36], [1.42, 4.69, 19.36], [0.0, 0.0, 20.18], [0.0, 5.65, 20.18], [1.42, 8.47, 20.99], [1.42, 10.32, 21.02], [1.42, 6.63, 21.03], [0.0, 2.82, 21.79], [5.67, 0.94, 21.82], [0.01, 4.71, 21.82], [1.41, 11.27, 22.62], [1.42, 5.66, 22.64], [2.79, 8.46, 23.81], [2.83, 10.33, 23.53], [2.84, 6.6, 23.57], [1.42, 2.81, 24.15], [1.42, 0.99, 24.2], [1.43, 4.62, 24.23], [5.62, 0.15, 25.08], [5.64, 5.46, 25.08], [1.32, 8.37, 25.9], [1.41, 11.18, 26.22], [1.43, 5.84, 26.24], [2.83, 2.82, 7.06], [2.83, 0.96, 7.09], [2.83, 4.68, 7.1], [4.25, 0.2, 7.91], [4.25, 5.44, 7.91], [5.66, 8.47, 8.72], [5.67, 10.34, 8.62], [5.66, 6.6, 8.62], [4.25, 2.82, 9.6], [4.25, 0.97, 9.6], [4.25, 4.68, 9.6], [2.83, 11.27, 10.36], [2.83, 5.67, 10.36], [4.25, 8.47, 11.16], [4.25, 10.32, 11.17], [4.25, 6.62, 11.17], [2.83, 2.82, 12.0], [2.83, 0.96, 12.0], [2.83, 4.69, 12.0], [4.25, 0.0, 12.82], [4.25, 5.65, 12.82], [5.67, 8.47, 13.64], [5.67, 10.33, 13.64], [5.67, 6.61, 13.64], [4.25, 2.82, 14.46], [4.25, 0.96, 14.46], [4.25, 4.69, 14.46], [2.83, 0.0, 15.27], [2.83, 5.65, 15.27], [4.25, 8.47, 16.09], [4.25, 10.33, 16.09], [4.25, 6.61, 16.09], [2.83, 2.82, 16.91], [2.83, 0.96, 16.91], [2.83, 4.69, 16.91], [4.25, 0.0, 17.73], [4.25, 5.65, 17.73], [5.67, 8.47, 18.55], [5.67, 10.33, 18.55], [5.67, 6.61, 18.55], [4.25, 2.82, 19.36], [4.25, 0.96, 19.36], [4.25, 4.69, 19.36], [2.83, 0.0, 20.18], [2.83, 5.65, 20.18], [4.26, 8.47, 20.98], [4.25, 10.32, 21.02], [4.25, 6.62, 21.02], [2.83, 2.82, 21.79], [2.83, 0.94, 21.82], [2.83, 4.71, 21.82], [4.25, 11.27, 22.62], [4.25, 5.67, 22.62], [0.02, 8.46, 23.7], [5.66, 10.33, 23.56], [0.01, 6.6, 23.58], [4.26, 2.82, 24.15], [4.24, 1.02, 24.18], [4.25, 4.61, 24.14], [2.86, 0.1, 25.07], [2.89, 5.5, 25.1], [3.72, 8.77, 26.24], [4.24, 10.86, 26.1], [4.28, 5.79, 26.2], [2.62, 8.11, 48.93], [4.09, 10.93, 48.94], [4.73, 8.82, 48.23], [1.98, 0.34, 48.23], [1.32, 9.42, 47.78], [5.39, 6.6, 47.79], [2.56, 6.61, 46.08], [4.15, 9.44, 46.08], [4.78, 0.34, 45.46], [1.94, 8.81, 45.45], [1.31, 11.01, 44.84], [5.4, 8.18, 44.84], [2.56, 8.19, 43.24], [4.15, 11.01, 43.24], [4.77, 8.8, 42.6], [1.94, 0.33, 42.6], [1.32, 9.42, 41.97], [5.39, 6.59, 41.97], [2.56, 6.59, 40.37], [4.15, 9.42, 40.37], [4.77, 0.33, 39.73], [1.94, 8.8, 39.73], [1.32, 11.01, 39.1], [5.4, 8.19, 39.1], [2.56, 8.19, 37.5], [4.15, 11.01, 37.5], [4.77, 8.8, 36.86], [1.94, 0.33, 36.86], [1.32, 9.42, 36.22], [5.39, 6.59, 36.22], [2.56, 6.59, 34.63], [4.15, 9.42, 34.63], [4.77, 0.33, 33.99], [1.94, 8.8, 33.99], [1.32, 11.01, 33.35], [5.4, 8.19, 33.35], [2.57, 8.19, 31.78], [4.14, 11.0, 31.76], [4.77, 8.8, 31.14], [1.93, 0.34, 31.12], [1.32, 9.42, 30.54], [5.38, 6.59, 30.51], [2.6, 6.65, 28.92], [4.19, 9.43, 28.91], [4.8, 0.35, 28.35], [1.97, 8.83, 28.36], [1.27, 10.94, 27.85], [5.44, 8.16, 27.63], [2.62, 2.46, 48.93], [4.09, 5.29, 48.94], [4.73, 3.17, 48.23], [1.98, 5.99, 48.23], [1.32, 3.77, 47.78], [5.39, 0.95, 47.79], [2.56, 0.96, 46.08], [4.15, 3.79, 46.08], [4.78, 5.99, 45.46], [1.94, 3.16, 45.45], [1.31, 5.36, 44.84], [5.4, 2.53, 44.84], [2.56, 2.54, 43.24], [4.15, 5.36, 43.24], [4.77, 3.15, 42.6], [1.94, 5.98, 42.6], [1.32, 3.77, 41.97], [5.39, 0.94, 41.97], [2.56, 0.94, 40.37], [4.15, 3.77, 40.37], [4.77, 5.98, 39.73], [1.94, 3.15, 39.73], [1.32, 5.36, 39.1], [5.4, 2.54, 39.1], [2.56, 2.54, 37.5], [4.15, 5.36, 37.5], [4.77, 3.15, 36.86], [1.94, 5.98, 36.86], [1.32, 3.77, 36.22], [5.39, 0.94, 36.22], [2.56, 0.94, 34.63], [4.15, 3.77, 34.63], [4.77, 5.98, 33.99], [1.94, 3.15, 33.99], [1.32, 5.36, 33.35], [5.4, 2.54, 33.35], [2.57, 2.54, 31.76], [4.14, 5.35, 31.77], [4.77, 3.15, 31.11], [1.94, 5.99, 31.13], [1.31, 3.79, 30.53], [5.38, 0.96, 30.5], [2.59, 1.03, 28.85], [4.17, 3.74, 28.8], [4.8, 6.01, 28.37], [1.92, 3.19, 28.34], [1.29, 5.34, 27.83], [5.46, 2.52, 27.5]], "relaxed_positions_A": [[0.0, 2.82, 7.06], [5.67, 0.96, 7.09], [5.66, 4.68, 7.1], [1.42, 0.2, 7.91], [1.42, 5.44, 7.91], [2.83, 8.47, 8.72], [2.83, 10.34, 8.62], [2.83, 6.6, 8.62], [1.42, 2.82, 9.6], [1.42, 0.97, 9.6], [1.42, 4.68, 9.6], [5.67, 11.27, 10.36], [5.67, 5.67, 10.36], [1.42, 8.47, 11.16], [1.42, 10.32, 11.17], [1.42, 6.62, 11.17], [0.0, 2.82, 12.0], [0.0, 0.96, 12.0], [5.67, 4.69, 12.0], [1.42, 0.0, 12.82], [1.42, 5.65, 12.82], [2.83, 8.47, 13.64], [2.83, 10.33, 13.64], [2.83, 6.61, 13.64], [1.42, 2.82, 14.46], [1.42, 0.96, 14.46], [1.42, 4.69, 14.46], [0.0, 0.0, 15.27], [0.0, 5.65, 15.27], [1.42, 8.47, 16.09], [1.42, 10.33, 16.09], [1.42, 6.61, 16.09], [0.0, 2.82, 16.91], [0.0, 0.96, 16.91], [0.0, 4.69, 16.91], [1.42, 0.0, 17.73], [1.42, 5.65, 17.73], [2.83, 8.47, 18.55], [2.83, 10.33, 18.55], [2.83, 6.61, 18.55], [1.42, 2.82, 19.36], [1.42, 0.96, 19.36], [1.42, 4.69, 19.36], [0.0, 0.0, 20.18], [0.0, 5.65, 20.18], [1.41, 8.47, 21.0], [1.41, 10.32, 21.01], [1.42, 6.63, 21.02], [0.0, 2.82, 21.8], [5.66, 0.94, 21.81], [0.01, 4.71, 21.81], [1.41, 11.28, 22.64], [1.43, 5.66, 22.65], [2.78, 8.46, 23.82], [2.83, 10.34, 23.53], [2.84, 6.58, 23.57], [1.43, 2.81, 24.18], [1.41, 1.0, 24.2], [1.43, 4.62, 24.22], [5.61, 0.18, 25.09], [5.64, 5.47, 25.07], [1.32, 8.35, 25.89], [1.4, 11.15, 26.21], [1.43, 5.9, 26.2], [2.83, 2.82, 7.06], [2.83, 0.96, 7.09], [2.83, 4.68, 7.1], [4.25, 0.2, 7.91], [4.25, 5.44, 7.91], [5.66, 8.47, 8.72], [5.67, 10.34, 8.62], [5.66, 6.6, 8.62], [4.25, 2.82, 9.6], [4.25, 0.97, 9.6], [4.25, 4.68, 9.6], [2.83, 11.27, 10.36], [2.83, 5.67, 10.36], [4.25, 8.47, 11.16], [4.25, 10.32, 11.17], [4.25, 6.62, 11.17], [2.83, 2.82, 12.0], [2.83, 0.96, 12.0], [2.83, 4.69, 12.0], [4.25, 0.0, 12.82], [4.25, 5.65, 12.82], [5.67, 8.47, 13.64], [5.67, 10.33, 13.64], [5.67, 6.61, 13.64], [4.25, 2.82, 14.46], [4.25, 0.96, 14.46], [4.25, 4.69, 14.46], [2.83, 0.0, 15.27], [2.83, 5.65, 15.27], [4.25, 8.47, 16.09], [4.25, 10.33, 16.09], [4.25, 6.61, 16.09], [2.83, 2.82, 16.91], [2.83, 0.96, 16.91], [2.83, 4.69, 16.91], [4.25, 0.0, 17.73], [4.25, 5.65, 17.73], [5.67, 8.47, 18.55], [5.67, 10.33, 18.55], [5.67, 6.61, 18.55], [4.25, 2.82, 19.36], [4.25, 0.96, 19.36], [4.25, 4.69, 19.36], [2.83, 0.0, 20.18], [2.83, 5.65, 20.18], [4.25, 8.47, 20.99], [4.25, 10.32, 21.01], [4.25, 6.63, 21.01], [2.83, 2.82, 21.8], [2.83, 0.94, 21.81], [2.83, 4.7, 21.8], [4.24, 11.27, 22.63], [4.25, 5.67, 22.62], [0.0, 8.47, 23.7], [5.66, 10.35, 23.56], [0.01, 6.6, 23.56], [4.25, 2.82, 24.12], [4.23, 1.02, 24.18], [4.26, 4.62, 24.13], [2.86, 0.11, 25.08], [2.89, 5.48, 25.11], [3.74, 8.72, 26.21], [4.24, 10.91, 26.13], [4.29, 5.76, 26.2], [2.61, 8.11, 48.92], [4.09, 10.94, 48.92], [4.73, 8.82, 48.22], [1.98, 0.34, 48.22], [1.32, 9.42, 47.77], [5.39, 6.6, 47.77], [2.56, 6.61, 46.06], [4.14, 9.44, 46.06], [4.77, 0.34, 45.44], [1.93, 8.81, 45.44], [1.3, 11.01, 44.82], [5.4, 8.18, 44.82], [2.56, 8.19, 43.23], [4.15, 11.01, 43.23], [4.77, 8.8, 42.59], [1.94, 0.33, 42.59], [1.32, 9.42, 41.95], [5.39, 6.59, 41.95], [2.56, 6.59, 40.35], [4.15, 9.42, 40.35], [4.77, 0.33, 39.72], [1.94, 8.8, 39.72], [1.32, 11.01, 39.08], [5.39, 8.19, 39.08], [2.56, 8.19, 37.48], [4.15, 11.01, 37.48], [4.77, 8.8, 36.85], [1.94, 0.33, 36.85], [1.32, 9.42, 36.21], [5.39, 6.59, 36.21], [2.56, 6.59, 34.61], [4.15, 9.42, 34.61], [4.77, 0.33, 33.98], [1.94, 8.8, 33.98], [1.32, 11.01, 33.34], [5.39, 8.19, 33.34], [2.58, 8.18, 31.77], [4.14, 11.01, 31.74], [4.78, 8.8, 31.12], [1.93, 0.34, 31.09], [1.33, 9.42, 30.52], [5.39, 6.58, 30.49], [2.61, 6.63, 28.91], [4.19, 9.42, 28.89], [4.81, 0.33, 28.32], [1.99, 8.81, 28.33], [1.3, 10.93, 27.84], [5.45, 8.16, 27.62], [2.61, 2.47, 48.92], [4.09, 5.29, 48.92], [4.73, 3.17, 48.22], [1.98, 5.99, 48.22], [1.32, 3.78, 47.77], [5.39, 0.95, 47.77], [2.56, 0.97, 46.06], [4.14, 3.79, 46.06], [4.77, 5.99, 45.44], [1.93, 3.17, 45.44], [1.3, 5.36, 44.82], [5.4, 2.54, 44.82], [2.56, 2.54, 43.23], [4.15, 5.36, 43.23], [4.77, 3.15, 42.59], [1.94, 5.98, 42.59], [1.32, 3.77, 41.95], [5.39, 0.94, 41.95], [2.56, 0.94, 40.35], [4.15, 3.77, 40.35], [4.77, 5.98, 39.72], [1.94, 3.15, 39.72], [1.32, 5.36, 39.08], [5.39, 2.54, 39.08], [2.56, 2.54, 37.48], [4.15, 5.36, 37.48], [4.77, 3.15, 36.85], [1.94, 5.98, 36.85], [1.32, 3.77, 36.21], [5.39, 0.94, 36.21], [2.56, 0.94, 34.61], [4.15, 3.77, 34.61], [4.77, 5.98, 33.98], [1.94, 3.15, 33.98], [1.32, 5.36, 33.34], [5.39, 2.54, 33.34], [2.55, 2.55, 31.73], [4.14, 5.33, 31.75], [4.76, 3.15, 31.09], [1.93, 5.98, 31.13], [1.29, 3.78, 30.46], [5.39, 0.97, 30.47], [2.6, 1.04, 28.81], [4.19, 3.72, 28.75], [4.81, 6.0, 28.33], [1.96, 3.17, 28.23], [1.31, 5.32, 27.78], [5.48, 2.49, 27.44]], "largest_force_eV_per_A": 0.076}, "notes_on_the_results": {"warnings": ["Alone, the slab of PtP₂ has states deep in its gap, as a face that isn't fully reconstructed does. Its bare levels, the dipole and the work may therefore be far from a real surface's, and so may the line-up where the crystals hardly bond.", "The crystals have begun to react or mix, and the values include that. These atoms have lost at least half of their shortest bonds to their own crystal, and are bonded to the other: 2 Cu of CuAlO₂ (from O to P)."]}, "run_times": ["structure search with the learned potential PET-MAD and D3 (224 atoms): 450 s on 16 vCPUs (AMD EPYC).", "r²SCAN+rVV10 potentials and edges of a bulk crystal in our DFT code, 2 runs (8 to 12 atoms): 4 to 6 s each on 16 vCPUs (AMD EPYC, Intel Xeon).", "HSE06 band edges of a bulk crystal in our DFT code, 2 runs (8 to 12 atoms): 7 to 10 s each on 16 vCPUs (AMD EPYC, Intel Xeon).", "r²SCAN+rVV10 relaxation of a slab in our DFT code, 3 runs (96 to 224 atoms): 129 to 1,297 s each on 16 vCPUs (AMD EPYC, Intel Xeon).", "r²SCAN+rVV10 single point of a slab in our DFT code, 3 runs (96 to 224 atoms): 74 to 463 s each on 16 vCPUs (AMD EPYC, Intel Xeon)."]}